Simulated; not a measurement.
{"film": "amorphous InGaZnO₄ (cooled at 3 K/ps)", "defect": "one added F", "series": "Added F atoms in amorphous InGaZnO₄ (cooled at 3 K/ps), from site to site", "method": "Plane-wave PAW DFT in our DFT code, at the one k-point (¼, ¼, ¼) and at the film's own fixed lattice. r²SCAN found the structures, with the middle of a smooth cutoff at 330 eV in the searches and then at 540 eV. HSE06, DD-PBE0 and HISS are single points at those structures, at 510 eV. DD-PBE0 has 1/ε∞ = 0.275 of exact exchange, by the film's calculated ε∞, and HISS is a double range-separated hybrid. An even number of electrons was relaxed without spin, and then tested for a lower magnetic state in r²SCAN, but not in the hybrids. \"HSE06, relaxed\" is no single point, but has each structure converged again in HSE06. At each charge DFT relaxed starting structures about the site. Where a first round of those gave a form of the wanted sort, with an even number of electrons, a learned potential proposed more. The lowest form of that sort was taken, which needn't be the lowest in the cell. Where hops were searched, it then settled, step by step, into any lower minimum that it reaches with its charge kept, either over less than 0.2 eV or, if that minimum is no hop away, by a way no higher than its lowest hop. The film wasn't annealed about it. Only the ion F⁻ was searched, between the film's atoms or in the place of an O that it pushes out. The first starts lay within about 3.5 Å of the chosen O, and were followed wherever they relaxed to. A hop moves the defect by over 1.5 Å, or changes which anions are bonded to each other. It keeps its charge all the way, and in r²SCAN has a barrier back of at least 0.15 eV. Ways on which the charge leaves for a band weren't aimed at, and don't count. A move of under 2.5 Å counts only if the ion both loses a metal and gains one. Changing places with an O was hardly searched. A hop may only cross the void that it's in, and leaving that can take several times as much, so the lowest doesn't show how mobile it is. A hop's barrier is r²SCAN's highest saddle over the start, with no zero-point energy or correction for images. Where it has several, those within 0.1 eV of that one were tested too, and some lower ones, as where its prefactor is large. Its rate adds the waiting time over any of them that lengthens the wait by a quarter or more in some method. An untested one may still be the slowest. A rate is along that one way, and counts no time in any minimum but the start. A hop's end may fall further. A single hop may be undone, so these aren't the activation energies of diffusion. Climbing-image nudged elastic bands (NEBs) ran towards the likeliest neighbouring minima. A saddle was sought at each hump, and any that converged was relaxed down both sides, until saddles, or NEBs with no hump, joined the two ends, or a few rounds had run. The lowest hops found are given, with each sort of end in turn. Rates are from harmonic transition-state theory with quantum modes and no thermal expansion, times Skodje and Truhlar's tunnelling factor for a parabolic barrier. A prefactor is one saddle's rate divided by exp(−barrier/kT), so it includes the zero-point energy, which the barrier leaves out. Every method's rate has r²SCAN's prefactor, in which any other mode within 15 cm⁻¹ of zero counts as 15. The modes are the whole cell's, at the lower cutoff. Structures and charges are r²SCAN's. A way that was still unjoined after a few rounds of NEBs was dropped, unless those put it under every joined hop, in which case more were run. In, Ga and Zn count as bonded to O, F or N within 2.65, 2.35 and 2.5 Å, and to Cl within 0.35 more. Two anions are bonded within 2.1 Å, or 2.3 with Cl. A metal's count of O leaves out an added O₂. Its bond to O is broken or made if it passes that length by 0.15 Å on both sides.", "film's_making": "The film is modelled by 8 cubic, periodic and stoichiometric cells of 168 atoms, with no surface and no hydrogen of their own. A learned potential cooled each from a melt, at 3 K/ps from 1,900 to 700 K, at no pressure. r²SCAN relaxed the cells to zero pressure, though a cube keeps a shear stress of about 1 GPa, and aged them: it put a vacancy (neutral, and +2) or a proton at each O, or a hydride beside each metal atom, relaxed, undid that and relaxed again, and kept any form that was over 0.04 eV lower with no O–O or metal–metal bond. A wider search can still find lower ones. A sputtered or ALD film isn't made so, and its structure may differ.", "known_errors": "At 14 sites of seven such defects in two compositions, r²SCAN's search was repeated with about twice the starts and paths. Two, of F and Cl in an O's place, found lower starts and hadn't ended. Of the others' 14 lowest barriers, eight stayed within 0.05 eV, and six fell, by 3 to 23%, so a lower hop is often missed. Converged again in cells four times as large, in r²SCAN at the lower cutoff, 13 barriers moved by 0.06 eV (root mean square; 4% of their mean), and one of them by about 20%. Another, which moves 26 atoms, didn't converge there. At the same structures, 94 r²SCAN barriers, none of them O₂'s, differed in VASP by 0.05 eV (root mean square; 4% of their mean), and the oxide ion's by 9%. Against the RPA at the same structures, 131 barriers of F, Cl, N₂ and the oxide ion differed by 8% in r²SCAN, 4% in HSE06, 5% in DD-PBE0 and 14% in HISS (root mean squares, over their mean of 1.3 eV). These defects' prefactors weren't tested, and nor was the harmonic approximation.", "lab_check": "We know of no measured barrier or rate that is surely this defect's, so these values are unchecked.", "cell": {"atoms": "In24 Ga24 Zn24 O96", "side_Å": 12.95, "film's_density_g/cm³": 5.88}, "site": "cell 2, site 92, an O that was chosen at random, apart from its cell's others, though its defect then led to a lower form of the cell", "charges": [{"charge": "−1", "start": {"it_is": "a fluoride ion", "its_anions": [{"atom": "F", "its_metals_(and_how_many_O_each_has)": "Zn at 2.01 Å (4 O), In at 2.10 Å (5 O), Zn at 2.44 Å (4 O)", "Bader_charge_e": -0.81}]}, "search": "21 relaxations at neighbouring places, 21 NEBs and 21 saddles, some of which may be the same", "hops": [{"hop": "F moves to another place", "its_move_Å": 3.73, "its_metals": {"kept": "Zn", "lost": "InZn", "gained": "Ga"}, "saddles_on_the_way": 1, "film's_change": {"furthest_move": "F by 3.73 Å", "move_over_0.5_Å": "1 F, 5 O and 3 Zn", "bonds_broken": "5 Zn–O", "bonds_made": "1 In–O, 1 Ga–O and 3 Zn–O"}, "saddle": {"its_unstable_mode_moves_most": "F", "its_anions": [{"atom": "F", "its_metals_(and_how_many_O_each_has)": "Zn at 2.02 Å (4 O), Zn at 2.03 Å (4 O), Ga at 2.13 Å (4 O)", "Bader_charge_e": -0.82}], "atoms_within_3.5_Å_of_the_moving_F_xyz": "F 0.00 0.00 0.00; Zn -1.14 1.46 0.79; Zn -1.04 -1.57 0.76; Ga 1.67 1.26 -0.41; O 0.61 2.27 0.71; O 0.22 -2.16 -1.17; O 0.83 1.01 -2.15; O -2.32 -0.18 0.96; O 2.51 -0.37 0.20; Ga 0.46 -0.83 -2.38; O 0.63 -2.13 1.66; In 1.91 -0.64 2.28; Zn 1.78 -2.49 -0.02; O -2.56 0.82 -2.09"}, "end": {"it_is": "a fluoride ion", "its_anions": [{"atom": "F", "its_metals_(and_how_many_O_each_has)": "Ga at 1.91 Å (4 O), Zn at 2.00 Å (3 O)", "Bader_charge_e": -0.8}]}, "end_over_the_start_eV": {"r²SCAN": 0.61, "HSE06": 0.67, "DD-PBE0": 0.71, "HISS": 0.88, "HSE06, relaxed": 0.64}, "barrier_eV": {"r²SCAN": 1.4, "HSE06": 1.46, "DD-PBE0": 1.49, "HISS": 1.6, "HSE06, relaxed": 1.46}, "barrier's_range_across_methods": {"eV": 0.21, "percent_of_their_mean": 14}, "repeats": [{"method": "r²SCAN in VASP 6.6.1, with its usual PAW potentials (In_d, Ga_d, Zn, O and F), at 600 eV and at the same k-point and structures. Where a filled level lies within 0.5 eV of the conduction edge, the lower of a singlet and a triplet is taken. A charged cell's PBEsol start warns of BRMIX, as it begins from neutral atoms.", "barrier_eV": 1.37}], "notes": ["It has no rates, as the start or the saddle has another imaginary mode, or the saddle none."]}, {"hop": "F moves to another place", "its_move_Å": 3.93, "its_metals": {"kept": "Zn", "lost": "InZn", "gained": "Ga"}, "saddles_on_the_way": 3, "film's_change": {"furthest_move": "F by 3.93 Å", "move_over_0.5_Å": "1 F, 4 O and 1 Zn", "bonds_broken": "1 Ga–O and 3 Zn–O", "bonds_made": "2 In–O and 1 Zn–O"}, "saddle": {"its_unstable_mode_moves_most": "O", "its_anions": [{"atom": "F", "its_metals_(and_how_many_O_each_has)": "Zn at 2.05 Å (4 O), Ga at 2.12 Å (4 O), Zn at 2.13 Å (4 O), Ga at 2.21 Å (4 O)", "Bader_charge_e": -0.81}], "moving_O's_metals": "Ga at 1.85 Å (4 O), Zn at 1.91 Å (5 O), Zn at 1.93 Å (4 O)", "atoms_within_3.5_Å_of_the_moving_O_xyz": "O 0.00 0.00 0.00; Ga 0.91 -0.67 -1.46; Zn 0.60 1.11 1.44; Zn -1.87 -0.48 -0.09; F -0.93 -1.73 -1.42; O 1.79 -0.69 2.10; O 2.29 0.52 -1.63; Zn -0.97 2.23 -1.61; O -2.60 1.03 -1.06; In 1.18 -2.48 1.25; O -0.88 2.54 1.40; O 1.74 -2.33 -0.89; O 2.47 1.71 1.23; O -2.91 0.24 1.69; O 0.56 3.21 -0.95; O -0.37 0.52 3.33; O 0.22 -0.81 -3.29", "imaginary_wavenumber_cm⁻¹": 99}, "end": {"it_is": "a fluoride ion", "its_anions": [{"atom": "F", "its_metals_(and_how_many_O_each_has)": "Ga at 1.86 Å (3 O), Zn at 2.14 Å (3 O)", "Bader_charge_e": -0.8}]}, "end_over_the_start_eV": {"r²SCAN": 0.87, "HSE06": 0.79, "DD-PBE0": 0.78, "HISS": 0.72, "HSE06, relaxed": 0.78}, "barrier_eV": {"r²SCAN": 1.46, "HSE06": 1.5, "DD-PBE0": 1.53, "HISS": 1.7, "HSE06, relaxed": 1.5}, "barrier's_range_across_methods": {"eV": 0.25, "percent_of_their_mean": 16}, "zero-point_change_eV": -0.03, "other_saddles_that_slow_it": [{"over_r²SCAN's_highest_eV": {"r²SCAN": -0.06, "HSE06": -0.04, "DD-PBE0": -0.03, "HISS": -0.02}, "imaginary_wavenumber_cm⁻¹": 48, "zero-point_change_eV": -0.03, "prefactor_THz": {"100 °C": 3.6, "250 °C": 3.0, "400 °C": 2.7}}], "rates": {"100 °C": {"prefactor_THz": 7.7, "log10_of_the_rate_per_second": {"r²SCAN": -6.9, "HSE06": -7.6, "DD-PBE0": -8.0, "HISS": -10.5, "HSE06, relaxed": -7.5}, "range_in_decades": 3.6}, "250 °C": {"prefactor_THz": 6.7, "log10_of_the_rate_per_second": {"r²SCAN": -1.4, "HSE06": -1.9, "DD-PBE0": -2.2, "HISS": -4.0, "HSE06, relaxed": -1.9}, "range_in_decades": 2.6}, "400 °C": {"prefactor_THz": 6.3, "log10_of_the_rate_per_second": {"r²SCAN": 1.6, "HSE06": 1.2, "DD-PBE0": 1.0, "HISS": -0.4, "HSE06, relaxed": 1.3}, "range_in_decades": 2.0}}, "notes": ["Its rates count the other saddle given too, while the barrier and the prefactor beside them are those of r²SCAN's highest alone. A height over it is from single points at both saddles, as the search left them, with spin tested only at a narrow gap. Relaxed HSE06 takes HSE06's."]}], "barriers_of_the_other_hops_that_were_found,_in_r²SCAN_at_the_lower_cutoff_eV": [1.57, 1.61, 1.65, 1.97, 2.42, 2.43, 2.46]}], "note_on_the_runs": "A run of rough relaxations has up to four, with the time of all and the steps of the longest.", "run_times": ["rough r²SCAN relaxations of a search, in our DFT code, 6 runs (169 atoms): 95 to 1,146 s each on 4 vCPUs (AMD EPYC, Intel Xeon).", "rough r²SCAN bands, with their saddles and descents, in our DFT code, 21 runs (169 atoms): 402 to 7,980 s each on 4 vCPUs (AMD EPYC, Intel Xeon).", "r²SCAN saddle search and single point, in our DFT code, 2 runs (169 atoms): 362 to 422 s each on 8 vCPUs (AMD EPYC 9755).", "single points in HSE06, DD-PBE0, HISS, with the search for lower states, in our DFT code, 4 runs (169 atoms): 40 to 65 s each on one H100.", "HSE06 saddle search and single point, in our DFT code, 2 runs (169 atoms): 30 to 48 s each on one H100.", "r²SCAN relaxation and single point, in our DFT code, 2 runs (169 atoms): 281 to 335 s each on 8 vCPUs (AMD EPYC 9755).", "HSE06 relaxation and single point, in our DFT code, 2 runs (169 atoms): 23 to 26 s each on one H100.", "the whole cell's rough r²SCAN force constants, by finite differences, in our DFT code, 5 runs (169 atoms): 210 to 224 s each on one H100.", "single points in r²SCAN, HSE06, DD-PBE0, HISS, with the search for lower states, in our DFT code, 3 runs (169 atoms): 58 to 63 s each on one H100."]}